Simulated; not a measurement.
{"formula": "Sr8P5Se", "space_group": "I-4", "property": "Bader charges", "method": {"name": "r²SCAN+rVV10, with Bader's analysis of the density", "program": "our DFT code", "known_error": "In our tests on over 100 crystals, our DFT code's and VASP's mean charges of an element differed by 0.01 e in the median, and by about 0.3 e at most, in perchlorates, where our DFT code's match a calculation with all the electrons."}, "notes": ["A Bader charge is not an oxidation state: in a salt it's usually smaller, and in an alloy it also counts how the atoms share the space.", "Our own script averages the atoms' charges, and gives any maximum of the density on a bond between two like atoms of a non-metal or metalloid to those atoms.", "Electrons between the atoms, as in an electride, count as an atom's unless the density has a maximum there."], "structure": {"cell": {"a": 9.247, "c": 9.216}, "sites": [["Sr", "8g", 0.069, 0.3165, 0.9396], ["Sr", "8g", 0.07, 0.1767, 0.307], ["P", "2a", 0, 0, 0], ["P", "8g", 0.1277, 0.2496, 0.6231], ["Se", "2c", 0, 0.5, 0.25]], "relaxed_in": "r²SCAN+rVV10", "starting_structure": "a guess, made by putting other elements into another crystal's structure, and relaxing or resizing it with learned potentials"}, "values": {"mean_charges_e": {"Sr": 1.4, "P": -1.93, "Se": -1.52}, "mean_basin_volumes_Å3": {"Sr": 19.9, "P": 39.3, "Se": 38.5}}, "ground_state": {"method": "r²SCAN+rVV10", "program": "our DFT code", "energy_above_hull_meV_per_atom": 9, "magnetic_order": "none"}, "notes_on_the_results": {"notes": ["The remaining notes are on the crystal's structure and ground state.", "The ground state's Fermi level lies about 0.3 eV below a gap of about 2.0 eV, with 1 hole between them for every 14 atoms."]}, "run_times": {"this_property": ["Our DFT code, r²SCAN+rVV10 single point with Bader charges (14 atoms, 256 k-points): 18 s on 16 vCPUs (AMD EPYC)."]}}